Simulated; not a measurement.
{"series": "Adsorption of AlMe2(OiPr) on monoclinic ZrO₂(-111)", "what_changes": "how the surface is ended", "about": "These values are gathered from the members' own records, and the series may have further members that aren't given here. A pair of members is compared in the methods that have both. The methods disagree on it if two put it in opposite orders, each by more than any stated margin, and it's otherwise too close to tell if one is within that margin. Signs are counted likewise. A percentage is null where the mean size is within the margin. Agreement between methods doesn't show that they're right.", "quantities": [{"quantity": "adsorption energy, in eV", "methods_and_checks": ["Plane-wave PAW DFT, with one adsorbate in a periodic slab's cell. A learned potential proposed the poses, r²SCAN+rVV10 relaxed the best, and the other functionals took its lowest structure, which they relaxed again on metals and left as it was elsewhere, so another form may be lower in them. Each value is for the lowest structure found in which the adsorbate stays whole, counted from the clean slab and the free adsorbate, and is negative for binding. A member that reacted in every start, or in effect in its lowest structure, is missing. Reactions weren't searched for and no barrier was calculated, so a member with no remark on a lower product may be only metastable too. Members can also differ in their cell, as each one's coverage shows, and unlike surfaces in their slab's thickness and in how fully they're ended."], "members": [{"member": "bare monoclinic ZrO₂(-111)", "note": "0.8 per nm²; O bonded to the surface's Zr at 2.18 Å; counted from the monomer, though its vapour can be largely dimers; its class is unchecked against measurements", "r²SCAN+rVV10": -3.37, "rev-vdW-DF2": -2.9, "RPBE-D3": -2.79, "HSE06-D3": -3.6, "ωB97M-V": -3.47}, {"member": "fluorinated monoclinic ZrO₂(-111), with 18.0 F per nm²", "note": "0.8 per nm²; O bonded to the surface's Zr at 2.11 Å, with 4 Zr–F bonds of the slab opened; counted from a metastable form of the clean slab; counted from the monomer, though its vapour can be largely dimers; its class is unchecked against measurements", "r²SCAN+rVV10": -2.13, "rev-vdW-DF2": -1.78, "RPBE-D3": -1.59, "HSE06-D3": -2.26, "ωB97M-V": -2.18}, {"member": "hydroxylated monoclinic ZrO₂(-111), with 4.5 bridging OH per nm²", "note": "0.8 per nm²; O bonded to the surface's Zr at 2.22 Å, with 1 Zr–O bond of the slab opened; counted from the monomer, though its vapour can be largely dimers; its class is unchecked against measurements", "r²SCAN+rVV10": -3.15, "rev-vdW-DF2": -2.71, "RPBE-D3": -2.68, "HSE06-D3": -3.35, "ωB97M-V": -3.22}], "agreement": {"margin": 0.05, "all methods": {"on_each_member's_sign": {"agree": 3, "disagree": 0}, "on_each_pair's_order": {"agree": 3, "disagree": 0}}, "rev-vdW-DF2 against r²SCAN+rVV10": {"on_each_member's_sign": {"agree": 3, "disagree": 0}, "on_each_pair's_order": {"agree": 3, "disagree": 0}, "mean_difference": 0.42, "mean_absolute_difference_as_percent_of_the_mean_size": 14.6, "mean_absolute_difference_in_changes_between_members_as_percent_of_their_mean_size": 9.7}, "RPBE-D3 against r²SCAN+rVV10": {"on_each_member's_sign": {"agree": 3, "disagree": 0}, "on_each_pair's_order": {"agree": 3, "disagree": 0}, "mean_difference": 0.53, "mean_absolute_difference_as_percent_of_the_mean_size": 18.4, "mean_absolute_difference_in_changes_between_members_as_percent_of_their_mean_size": 8.9}, "HSE06-D3 against r²SCAN+rVV10": {"on_each_member's_sign": {"agree": 3, "disagree": 0}, "on_each_pair's_order": {"agree": 3, "disagree": 0}, "mean_difference": -0.187, "mean_absolute_difference_as_percent_of_the_mean_size": 6.5, "mean_absolute_difference_in_changes_between_members_as_percent_of_their_mean_size": 8.1}, "ωB97M-V against r²SCAN+rVV10": {"on_each_member's_sign": {"agree": 3, "disagree": 0}, "on_each_pair's_order": {"agree": 3, "disagree": 0}, "mean_difference": -0.0733, "mean_absolute_difference_as_percent_of_the_mean_size": 2.5, "mean_absolute_difference_in_changes_between_members_as_percent_of_their_mean_size": 4.0}}}]}